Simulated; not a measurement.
{"formula": "Pm2O2(CO3)", "space_group": "Cmcm", "property": "refractive index and optical absorption", "method": {"name": "r²SCAN by independent particles, moved to HSE06's gap, without excitons, local fields, phonons or spin–orbit coupling", "program": "our DFT code", "known_error": "We have no test with 4f electrons held in the core, and in our tests on 54 other crystals with direct gaps over 1.2 eV, it missed the refractive index measured below the gap by 3% on average."}, "notes": ["The 4f electrons of Pm are held in the core, so every transition from or to them is missing, and the real crystal can absorb light below these onsets.", "Coordinates of k are in the reciprocal axes of the conventional cell.", "The remaining notes are on the crystal's structure and ground state.", "Pm is calculated as trivalent, with its 4f electrons held in the core, so their moment and levels are left out. Its PAW file is pslibrary's, regenerated with an added f projector that was set by agreement with VASP.", "The gap in r²SCAN is usually too narrow, but the 4f levels that are left out, above all Pr's and Tb's, can really lie inside a wide gap, and make the real one narrower still."], "structure": {"cell": {"a": 3.893, "b": 7.009, "c": 15.562}, "sites": [["Pm", "8f", 0, 0.1646, 0.0947], ["C", "4c", 0, 0.4277, 0.25], ["O", "4c", 0, 0.2463, 0.25], ["O", "8f", 0, 0.1642, 0.5578], ["O", "8f", 0, 0.4854, 0.6769]], "relaxed_in": "r²SCAN", "starting_structure": "a guess, made by putting other elements into another crystal's structure, and relaxing or resizing it with learned potentials"}, "values": {"refractive_index_at_long_wavelengths": 1.85, "electronic_permittivity": 3.44, "refractive_index_at_589_nm": 1.88, "refractive_index_at_589_nm_by_polarisation": {"along a": 1.82, "along b": 1.92, "along c": 1.9}, "birefringence_at_long_wavelengths": 0.088, "birefringence_at_589_nm": 0.093, "abbe_number": 49, "onset_of_direct_absorption_at_1_per_μm_eV": 6.06, "onset_above_band_gap_eV": 0.43, "onset_of_direct_absorption_at_10_per_μm_eV": 6.86, "direct_absorption_at_589_nm_per_μm": 0, "efficiency_of_an_ideal_solar_cell_0.5_μm_thick_by_direct_absorption_percent": 0.0}, "ground_state": {"method": "r²SCAN", "program": "our DFT code", "energy_above_hull_meV_per_atom": 0, "magnetic_order_without_4f_moments": "none"}, "notes_on_the_results": {"notes": ["Every transition is moved up by 1.13 eV, which makes the least direct gap 5.63 eV, as in HSE06. That is also its band gap.", "The transition across r²SCAN's least direct gap, at a point near k = (0.3, 1, 0), is forbidden or nearly so: its Kane energy 2|p|²/m is under 0.01 eV. The first transition at that point whose mean Kane energy is 1 eV or more lies 1.34 eV higher.", "Direct absorption that is under 1 per μm, but can still matter in a thick piece, begins at the least direct gap of 5.63 eV.", "Some polarisation reaches 1 per μm at 6.00 eV, and at 6.55 eV all of them do, a spread of 0.56 eV. By axis, it is first reached at 6.44 eV along a, 6.55 eV along b and 6.00 eV along c.", "Up to 13 eV, the mean ε₂, smoothed by 0.1 eV, has peaks of 5.4 at 8.4 eV, 5.8 at 9.7 eV and 4.9 at 10.9 eV.", "The onsets share the error of HSE06's gap. In our tests on crystals other than halides to which it gave 4 to 6 eV, HSE06 missed 14 measured band gaps by 0.4 eV on average, nearly always too narrow, and 28 edges of absorption by as much, either way."]}, "run_times": {"this_property": ["Our DFT code, HSE06 single point with band energies (16 atoms, 30 k-points, bands at 6 k-points): 1.9 min on 16 vCPUs (Intel Xeon).", "Our DFT code, r²SCAN single point with independent-particle optics (16 atoms, 96 k-points, 123 bands, k·p interpolation between the k-points): 67 s on 4 vCPUs (Intel Xeon).", "Our DFT code, r²SCAN single point with independent-particle optics (16 atoms, 96 k-points, 1 k-point for the optics, 48 empty bands): 25 s on 4 vCPUs (Intel Xeon).", "Together these used 36 vCPU-minutes."]}}